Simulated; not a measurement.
{"property": "nucleation of a metal on a surface: a small cluster, flat against heaped", "metal": "Pd", "atoms": 2, "substrate": "bare TaC(100)", "series": ["Pd clusters on bare TaC(100), by the number of atoms", "Clusters of 2 atoms on bare TaC(100), by the metal", "Clusters of 2 Pd atoms, by the substrate"], "slab": "The slab was cut from the bulk crystal, with 4 atomic layers. The lowest 2 are held at the bulk's places. Its cell has 104 atoms. ", "method": "Plane-wave PAW DFT, with a dipole correction, a 3×3 k-mesh and 0.15 eV of Gaussian smearing, from which the energies are extrapolated to none. r²SCAN+rVV10 (cutoff 450 eV) chose the structures. RPBE (420 eV) and PBEsol (420 eV) relaxed those again wherever they give a value, with no wider search. All are on r²SCAN+rVV10's lattice. In the DFT code each final energy had a search for lower electronic states with collinear spins, which doesn't try every magnetic order. There is no spin–orbit, zero-point or thermal term, and no vibrations were calculated. The free atom is in each method's lowest state, which needn't be the real atom's.", "search": "The learned potentials PET-MAD-S v1.6.0 and PET-OMat-S v1.0.0 (with D3) and a third one relaxed 350 random, grown and altered starts, and any that split or came within 4.3 Å of its periodic image was dropped. r²SCAN+rVV10 at 450 eV on a 2×2 k-mesh shifted off Γ began to relax 11 of their low structures, and went on with 4, of which 1 had the full settings. A potential also chose some of the relaxations' steps, but every structure here ends on DFT's own forces (at most 0.06 eV/Å, or 0.08 in the other relaxed methods).", "definitions": "A cluster is heaped if an atom sits on top of others, or stands over 1.2 Å above one and clearly further from the slab, so an upright one counts. Any other is called flat, and can be tilted, puckered or even three-dimensional. Either may be a saddle. One under which a bond of the slab has parted counts apart, as reacted. Reactions, alloying and defects weren't searched for. But for their difference, the energies are of the lower of flat and heaped, and a positive binding is a gain.", "known_errors": "This method missed our own marks against measurements. In r²SCAN+rVV10, dimers' binding on metals had a median error of 47% (0.09 eV; always guessing the measured median gives 34%), too strong in 6 of 14, with the right sign in 10 of 11 changes over 0.1 eV. Lone atoms' binding, nearly all on metals, had a median error of 26% (0.53 eV; always guessing the measured median gives 15%), too strong in 21 of 26, with the right sign in 48 of 62 changes over 0.1 eV. Whether the flat cluster of six is the lower gave the observed wetting in 50 of 59 pairs, and wrongly said 'wets' in 9 and 'does not wet' in 0, while guessing that metals alone are wetted gets 50. No nitride, silica or passivated face was among these. A search of twice the effort from another seed, on 25 random pairs of this sort, ended over 0.1 eV lower for 8 of 129 structures and as much higher for 1 (by at most 1.2 eV, or 11% of that one's binding against free atoms). It found 6 forms that the first hadn't, and missed 3. With a denser mesh (and a metal one layer thicker) or a wider sheet, the binding per atom of 12 clusters of four against free atoms moved by at most 0.09 eV (2%). Heaped less flat moved by at most 0.11 eV (10% of its mean size), but for one case whose new search missed the lowest heap, by 2.0 eV.", "doubts": ["Bulk Pd is magnetic in r²SCAN+rVV10 and RPBE, which the real metal isn't."], "energies_eV": {"binding per atom, against lone adatoms": {"r²SCAN+rVV10": 0.29, "RPBE": 0.21, "PBEsol": 0.31}, "binding of the last atom, against a lone adatom": {"r²SCAN+rVV10": 0.59, "RPBE": 0.41, "PBEsol": 0.62}, "energy per atom over the bulk metal": {"r²SCAN+rVV10": 0.52, "RPBE": 0.25, "PBEsol": 0.42}, "binding per atom, against free atoms": {"r²SCAN+rVV10": 3.92, "RPBE": 2.84, "PBEsol": 4.02}}, "agreement_on_the_sign": {"binding per atom, against lone adatoms": "all 3 methods agree"}, "forms_not_found": {"heaped": "Of the heaped structures that r²SCAN+rVV10 followed, 6 became flat."}, "structures_in_r²SCAN+rVV10": {"surface_cell_ang": [[11.35, 0.0], [0.0, 11.35]], "flat": {"shape": "a line", "raised_atoms": 0, "distances_between_neighbours_ang": [2.68], "each_atom's_nearest_in_the_slab_ang": ["C 1.98", "C 1.99"], "heights_over_the_clean_slab's_highest_atom_but_H_ang": [1.84, 1.85], "largest_move_of_a_slab_atom_but_H_ang": 0.14, "bader_charge_e": -0.62, "atoms'_Hirshfeld_moments_muB": [0.0, 0.0], "moment_of_the_cell_muB": 0.0, "work_function_eV": 3.77, "binding_within_the_cluster_lifted_off_and_frozen_eV": 1.38, "binding_of_that_frozen_cluster_to_the_slab_eV": 6.46, "distance_to_its_periodic_image_ang": 9.2, "atoms_from_its_middle_ang": ["Pd 0.73 1.12 0.00", "Pd -0.73 -1.12 0.00"], "nearest_slab_atoms_ang": ["C 0.88 1.31 -1.97", "C -0.92 -1.38 -1.96", "Ta 1.36 -0.95 -1.92", "Ta -1.39 0.89 -1.92", "Ta 0.43 3.51 -2.00", "Ta 3.07 1.74 -2.00", "Ta -0.47 -3.57 -2.00", "Ta -3.11 -1.80 -2.00"]}}, "lone_adatom": {"binding_against_the_free_atom_eV": {"r²SCAN+rVV10": 3.62, "RPBE": 2.64, "PBEsol": 3.71}, "in_r²SCAN+rVV10": {"each_atom's_nearest_in_the_slab_ang": ["C 1.99"], "heights_over_the_clean_slab's_highest_atom_but_H_ang": [1.84], "largest_move_of_a_slab_atom_but_H_ang": 0.12, "bader_charge_e": -0.31, "atoms'_Hirshfeld_moments_muB": [0.0], "moment_of_the_cell_muB": 0.0, "work_function_eV": 3.56}}, "free_atom's_unpaired_electrons": {"r²SCAN+rVV10": 0.0, "RPBE": 0.0, "PBEsol": 0.0}, "bulk_metal_cohesive_energy_eV": {"r²SCAN+rVV10": 4.44, "RPBE": 3.09, "PBEsol": 4.44}, "clean_slab_in_r²SCAN+rVV10": {"work_function_eV": 3.57}, "run_times": ["relaxations with a learned potential, and not DFT, 3 runs (105 to 106 atoms): 5 to 11 s each on one shared H100.", "search for a cluster's structures on the learned potential PET-MAD-S v1.6.0, 2 runs (105 to 106 atoms): 122 to 341 s each on 8 vCPUs (Intel Xeon).", "search for a cluster's structures on the learned potential PET-OMat-S v1.0.0, 2 runs (105 to 106 atoms): 133 to 379 s each on 8 vCPUs (AMD EPYC, Intel Xeon).", "r²SCAN+rVV10 points of a first look at a cluster, in the DFT code, 2 runs (105 to 106 atoms): 12 s each on one H100.", "r²SCAN+rVV10 points of a first look at a cluster (first steps chosen on PET-MAD-S v1.6.0, corrected to them), in the DFT code, 2 runs (105 to 106 atoms): 20 to 21 s each on one H100.", "r²SCAN+rVV10 points of a first look at a cluster (first steps chosen on PET-OMat-S v1.0.0, corrected to them), in the DFT code, 14 runs (105 to 106 atoms): 18 to 20 s each on one H100.", "r²SCAN+rVV10 points that relax a cluster (first steps chosen on PET-MAD-S v1.6.0, corrected to them), in the DFT code (106 atoms): 24 s on one H100.", "r²SCAN+rVV10 points that relax a cluster (first steps chosen on PET-OMat-S v1.0.0, corrected to them), in the DFT code, 6 runs (105 to 106 atoms): 25 to 52 s each on one H100.", "r²SCAN+rVV10 points that relax a cluster, with the search for lower states (first steps chosen on PET-MAD-S v1.6.0, corrected to them), in the DFT code (106 atoms): 63 s on one H100.", "RPBE points that relax a cluster, with the search for lower states (first steps chosen on PET-MAD-S v1.6.0, corrected to them), in the DFT code (106 atoms): 51 s on one H100.", "PBEsol points that relax a cluster, with the search for lower states (first steps chosen on PET-MAD-S v1.6.0, corrected to them), in the DFT code (106 atoms): 43 s on one H100.", "r²SCAN+rVV10 single points of a cluster lifted off its slab, with the search for lower states, in the DFT code (2 atoms): 10 s on one H100.", "r²SCAN+rVV10 relaxation of a clean slab (104 atoms): 1,177 s on 16 vCPUs (AMD EPYC).", "test of whether clusters break a slab's bonds, on the learned potential PET-MAD-S v1.6.0 (108 atoms): 135 s on 4 vCPUs (AMD EPYC).", "test of whether clusters break a slab's bonds, on the learned potential PET-OMat-S v1.0.0 (108 atoms): 61 s on 4 vCPUs (Intel Xeon).", "drawing of a cluster's random starts, 14 runs (105 to 110 atoms): 2 to 4 s each on 4 vCPUs (AMD EPYC, Intel Xeon).", "r²SCAN+rVV10 points that relax a cluster, with the search for lower states (first steps chosen on PET-OMat-S v1.0.0, corrected to them), in the DFT code, 2 runs (105 atoms): 61 to 73 s each on one H100.", "RPBE relaxation of a clean slab, 2 runs (104 atoms): 43 to 928 s each on 16 vCPUs (AMD EPYC, Intel Xeon).", "RPBE points that relax a cluster, with the search for lower states (first steps chosen on PET-OMat-S v1.0.0, corrected to them), in the DFT code (105 atoms): 70 s on one H100.", "PBEsol relaxation of a clean slab, 2 runs (104 atoms): 40 to 689 s each on 16 vCPUs (AMD EPYC, Intel Xeon).", "PBEsol points that relax a cluster, with the search for lower states (first steps chosen on PET-OMat-S v1.0.0, corrected to them), in the DFT code (105 atoms): 52 s on one H100.", "r²SCAN+rVV10 single point of a clean slab, with the search for lower states, in the DFT code (104 atoms): 771 s on 16 vCPUs (AMD EPYC).", "r²SCAN+rVV10 states of a free atom in the DFT code (1 atoms): 108 s on 8 vCPUs (AMD EPYC).", "r²SCAN+rVV10 relaxation of a bulk metal in the DFT code (1 atoms): 9 s on 8 vCPUs (AMD EPYC).", "RPBE single point of a clean slab, with the search for lower states, in the DFT code (104 atoms): 477 s on 16 vCPUs (AMD EPYC).", "RPBE states of a free atom in the DFT code (1 atoms): 18 s on 8 vCPUs (AMD EPYC).", "RPBE relaxation of a bulk metal in the DFT code (1 atoms): 12 s on 8 vCPUs (AMD EPYC).", "PBEsol single point of a clean slab, with the search for lower states, in the DFT code (104 atoms): 476 s on 16 vCPUs (AMD EPYC).", "PBEsol states of a free atom in the DFT code (1 atoms): 14 s on 8 vCPUs (AMD EPYC).", "PBEsol relaxation of a bulk metal in the DFT code (1 atoms): 7 s on 8 vCPUs (AMD EPYC)."]}